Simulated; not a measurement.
{"formula": "NiZr2Se4", "space_group": "Cm", "property": "Bader charges", "method": {"name": "r²SCAN, with Bader's analysis of the density", "program": "our DFT code", "known_error": "In our tests on over 100 crystals, our DFT code's and VASP's mean charges of an element differed by 0.01 e in the median, and by about 0.3 e at most, in perchlorates, where our DFT code's match a calculation with all the electrons."}, "notes": ["Sites are numbered by element in the order of the structure's list, and are given only where an element's atoms differ by 0.05 e or more.", "A Bader charge is not an oxidation state: in a salt it's usually smaller, and in an alloy it also counts how the atoms share the space.", "Our own script averages the atoms' charges, and gives any maximum of the density on a bond between two like atoms of a non-metal or metalloid to those atoms.", "Electrons between the atoms, as in an electride, count as an atom's unless the density has a maximum there."], "caution": "The crystal's structure or ground state is in some doubt; see the notes after the results.", "values": {"mean_charges_e": {"Ni": 0.16, "Zr": 1.92, "Se": -1.0}, "charges_of_unlike_sites_e": {"Se1": -1.0, "Se2": -1.02, "Se3": -0.95, "Se4": -1.03}, "mean_basin_volumes_Å3": {"Ni": 13.4, "Zr": 13.6, "Se": 28.3}}, "structure": {"cell": {"a": 13.854, "b": 3.838, "c": 6.556, "beta": 118.19}, "sites": [["Ni", "2a", 0, 0, 0], ["Zr", "2a", 0.1734, 0, 0.4969], ["Zr", "2a", 0.6612, 0, 0.0016], ["Se", "2a", 0.039, 0, 0.6934], ["Se", "2a", 0.2972, 0, 0.2912], ["Se", "2a", 0.5348, 0, 0.2148], ["Se", "2a", 0.7986, 0, 0.7973]], "relaxed_in": "r²SCAN", "starting_structure": "a guess, made by putting other elements into another crystal's structure, and relaxing or resizing it with learned potentials"}, "ground_state": {"method": "r²SCAN", "program": "our DFT code", "energy_above_hull_meV_per_atom": 27, "magnetic_order": "none"}, "notes_on_the_results": {"notes": ["The remaining notes are on the crystal's structure and ground state.", "The ground state's bands, in r²SCAN, touch or overlap only slightly, and that functional can close a real gap."]}, "run_times": {"this_property": ["Our DFT code, r²SCAN single point with Bader charges (7 atoms, 648 k-points): 19 s on 16 vCPUs (AMD EPYC)."]}}